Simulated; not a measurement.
{"material": "P-6m2 WC(10-10) on Pmc2₁ InGaN₂(100) [wurtzite (11-20)]", "family": "metals on semiconductors and insulators", "design": {"substrate": "InGaN2", "film": "WC", "fit": 1}, "method": "One abrupt interface between two stoichiometric slabs in vacuum, at 0 K, with the film strained to the substrate. Indices are on the axes of each space group's standard setting. Each crystal was relaxed beforehand in r²SCAN+rVV10 in VASP. The learned potential PET-MAD ranked its faces and endings, and with D3 chose the arrangement, and but for magnetic metals and some other magnets set the film's thinning and inner displacements and each slab's far face, which DFT holds as they are. r²SCAN+rVV10 in our DFT code (PAW, 480 eV, dipole correction) relaxed up to 6 Å on each side of the interface, and the same atoms of each slab alone, for up to three pairs of endings. The values are those of the pair with the highest work of separation less the cost of its two cuts, which is the potential's less what the bare slabs gain in DFT. Band edges are those of the unstrained bulk crystals in HSE06, plus any spin–orbit shift from r²SCAN in VASP, lined up by the atoms' potentials in each slab's middle, and followed to the interface along any field there.", "check_against_measurements": {"summary": "The barriers were compared with published measurements on 249 pairs, whatever face was measured and with a pair's two barriers related by its measured gap, and were 0.45 eV off for electrons and 0.53 for holes (root mean square), with the largest misses on wide gaps. Their differences between two substrates under one metal beat predicting none, though for electrons only narrowly without the gaps of over 5 eV, but those between two metals on one substrate didn't: they were 0.44 eV off against 0.38, though 70% of those measured at 0.2 eV or more had the right sign. The works were compared with those of 62 pairs, mostly from liquid drops on ceramics or glass and then raised by 28% (the median by which the solid metals' calculated surface energies exceed their liquids' measured surface tensions), and were 0.76 J/m² too high on average, most of all on nitrides, SiC and diamond, and their differences were worse than predicting none (1.04 against 0.54 J/m²). The dipole is unchecked. Where two metals' barriers were calculated to differ by 0.65 eV or more, the measured difference was typically a third of that, so a ranking of metals is the calculation's, and may not hold in real contacts. The 25 electron barriers that were calculated at 0.6 eV or less, with 1.5 eV or more for holes, were 0.5 eV too low on average. About a fifth of the library was added after this comparison: most of its magnets, ordered alloys and semimetals, every crystal of over 24 atoms, and those with Pr, Nd or a noble gas. Eleven electron barriers with those metals, seven of them Cr's, were then 0.77 eV off, or 0.43 without Cr on BN, which was 2.2 eV too low. Three more were stopped unfinished.", "properties": {"electron barrier": {"bar": "missed, with an error in a change of substrate of 0.63 eV, against a bar of 0.40 and 1.31 for predicting no change", "least_change_taken_as_resolved": "0.65 eV"}, "hole barrier": {"bar": "missed, with an error in a change of substrate of 0.80 eV, against a bar of 0.40 and 1.71 for predicting no change", "least_change_taken_as_resolved": "0.8 eV"}}, "failed": {"a barrier's change between two metals on one substrate": "an error of 0.44 eV, against a bar of 0.40 and 0.38 for predicting no change", "work of separation": "an error in a change of 1.04 J/m², against a bar of 0.45 and 0.54 for predicting no change"}}, "known_limit": "Against measurements of liquid metals on crystals with a gap, this method's works of separation did worse than predicting no change. They are those of ideal, clean faces, and can be many times the measured ones, above all on diamond, SiC and nitrides.", "warnings": ["Under this face, InGaN₂'s ordered cell has planes with unlike shares of In and Ga, where a random alloy's are alike. So its bare levels and the values belong to this ordering and ending, and needn't be the alloy's.", "InGaN₂ is a small ordered cell, which stands for a crystal whose mixed atoms are usually disordered. Its gap and band edges may differ from a random one's by a few tenths of an eV.", "Nothing tests how far the two crystals would react in time, or whether this interface could be grown. Other faces, endings or oxygen contents can give very different values."], "caution": "Some of these results are doubtful; see the notes after them.", "substrate": {"formula": "InGaN2", "space_group": "Pmc2_1", "lattice_lengths_A": [3.341, 5.848, 5.45], "face": "(100)", "cells_in_the_ending": 1, "outer_planes_before_relaxing": "Ga₂N₂, In₂N₂ at 1.7 Å", "on_the_relaxed_bare_face": "each element's outermost atom lies at a depth of 0.0 Å for N, 0.3 Å for Ga and 1.6 Å for In", "hse06_gap_eV": 1.59, "r2scan_rvv10_gap_without_spin_orbit_coupling_eV": 0.82, "spin_orbit_coupling_included": true, "bare_ionisation_energy_eV": 6.71, "bare_electron_affinity_eV": 5.11}, "film": {"formula": "WC", "space_group": "P-6m2", "lattice_lengths_A": [2.905, 2.905, 2.833], "face": "(10-10)", "cells_in_the_ending": 1, "outer_planes_before_relaxing": "C, W at 0.8 Å, C at 2.5 Å", "on_the_relaxed_bare_face": "each element's outermost atom lies at a depth of 0.0 Å for C and 0.6 Å for W", "note": "The lattice lengths are the unstrained crystal's, and the bare levels the strained film's.", "bare_work_function_eV": 5.54}, "fit": "4 cells of WC(10-10) on 1 of InGaN₂(100), with [0001] along [001], in 31.9 Å² and 96 atoms; the film is strained by +0.7% and −3.8% in the plane and +0.9% along its normal", "values": {"electron_barrier_eV": -0.69, "hole_barrier_eV": 2.29, "work_of_separation_J_per_m2": 2.55, "shortest_distance_across_A": 1.51, "interface_dipole_eV": 1.11}, "standard_errors": {"electron_barrier_eV": 0.69, "hole_barrier_eV": 0.69, "interface_dipole_eV": 0.69}, "definitions": {"electron_barrier_eV": "The substrate's conduction edge less the Fermi level.", "hole_barrier_eV": "The Fermi level less the substrate's valence edge.", "work_of_separation_J_per_m2": "The energy to part the interface into two relaxed slabs, with the film still strained.", "shortest_distance_across_A": "The shortest distance between an atom of the substrate and one of the film.", "interface_dipole_eV": "How far joining raises the film's levels against the substrate's, from where a common vacuum level puts them.", "standard_errors": "Rough allowances for tied endings, a field in a slab, charge in r²SCAN's bands or a semimetal's gap on the k-mesh. They aren't statistical, and leave out the method's own error."}, "search": ["the learned potential PET-MAD, with D3's dispersion, relaxed 32 placings of 2 pairs of endings, and has a work of separation of 2.46 J/m² for this one", "InGaN₂ ends, before relaxing and in one cell of its face, in Ga₂N₂, In₂N₂ at 1.7 Å", "WC ends, before relaxing and in one cell of its face, in C, W at 0.8 Å, C at 2.5 Å", "InGaN₂'s indices are on its ordered cell's axes, and its (100) is the (11-20) face of its parent wurtzite"], "other_endings": ["in the same DFT with InGaN₂ ending in In₂N₂, Ga₂N₂ at 1.7 Å, which ranks 0.44 J/m² behind: electron barrier −0.84 eV, hole barrier 2.43 eV, dipole +2.44 eV and work of separation 2.11 J/m², with a bare ionisation energy of 5.53 eV for InGaN₂ and C–N nearest across (its joined cell's furthest atom, of C, moved 0.21 Å; less sure, for charge in r²SCAN's own bands and a negative barrier)"], "bonding": "shortest distance across 1.51 Å (C–N, the film's atom first); contacts within 1.17 times their covalent radii and 0.7 Å of both atoms' shortest: C–N 6.3 per nm² at 1.51 Å, C–Ga 6.3 per nm² at 1.96 Å", "structure": {"cell_A": [[5.45, 0.0, 0.0], [0.0, 5.848, 0.0], [0.0, 0.0, 48.0]], "symbols": "In In N N Ga Ga N N In In N N Ga Ga N N In In N N Ga Ga N N In In N N Ga Ga N N In In N N Ga Ga N N In In N N Ga Ga N N In In N N Ga Ga N N W C W C W C W C W C W C W C W C W C W C W C W C W C W C W C W C W C W C W C W C", "substrate_atoms": 56, "positions_from_the_learned_potential_A": [[0.11, 4.96, 6.99], [2.84, 0.89, 6.99], [2.16, 4.76, 6.88], [4.89, 1.09, 6.88], [2.73, 3.87, 8.5], [0.0, 1.98, 8.5], [4.67, 3.75, 8.49], [1.95, 2.1, 8.49], [0.0, 4.83, 10.2], [2.73, 1.01, 10.2], [2.18, 4.77, 10.2], [4.9, 1.08, 10.2], [2.73, 3.86, 11.86], [0.01, 1.99, 11.86], [4.68, 3.76, 11.86], [1.95, 2.09, 11.86], [0.0, 4.84, 13.53], [2.73, 1.01, 13.53], [2.17, 4.77, 13.53], [4.9, 1.08, 13.53], [2.73, 3.86, 15.2], [0.01, 1.99, 15.2], [4.68, 3.76, 15.2], [1.95, 2.09, 15.2], [0.0, 4.84, 16.87], [2.73, 1.01, 16.87], [2.17, 4.77, 16.87], [4.9, 1.08, 16.87], [2.73, 3.86, 18.54], [0.01, 1.99, 18.54], [4.68, 3.76, 18.54], [1.95, 2.09, 18.54], [0.0, 4.84, 20.21], [2.73, 1.01, 20.21], [2.17, 4.77, 20.21], [4.9, 1.08, 20.21], [2.73, 3.86, 21.88], [0.01, 1.99, 21.88], [4.68, 3.76, 21.88], [1.95, 2.09, 21.88], [0.0, 4.84, 23.55], [2.73, 1.01, 23.55], [2.17, 4.77, 23.55], [4.9, 1.08, 23.55], [2.73, 3.84, 25.17], [0.01, 2.01, 25.17], [4.68, 3.79, 25.26], [1.96, 2.06, 25.26], [5.44, 4.91, 26.92], [2.72, 0.94, 26.92], [2.14, 4.72, 26.83], [4.87, 1.12, 26.83], [2.64, 3.83, 28.43], [5.37, 2.02, 28.43], [4.64, 3.91, 28.66], [1.92, 1.93, 28.66], [3.49, 2.93, 41.12], [4.85, 1.47, 40.37], [3.49, 1.47, 38.66], [4.85, 2.93, 37.8], [3.49, 2.93, 36.1], [4.86, 1.47, 35.26], [3.5, 1.46, 33.56], [4.86, 2.93, 32.74], [3.5, 2.92, 31.08], [4.87, 1.46, 30.25], [3.49, 0.01, 41.12], [4.85, 4.39, 40.37], [3.49, 4.39, 38.66], [4.85, 0.01, 37.8], [3.49, 0.0, 36.1], [4.86, 4.39, 35.26], [3.49, 4.4, 33.56], [4.85, 5.85, 32.68], [3.49, 0.01, 30.98], [4.84, 4.32, 30.1], [0.77, 2.93, 41.12], [2.13, 1.47, 40.37], [0.77, 1.47, 38.66], [2.13, 2.93, 37.8], [0.77, 2.93, 36.1], [2.13, 1.47, 35.26], [0.77, 1.46, 33.56], [2.13, 2.92, 32.73], [0.77, 2.93, 31.08], [2.11, 1.52, 30.1], [0.77, 0.01, 41.12], [2.13, 4.39, 40.37], [0.77, 4.39, 38.66], [2.13, 0.01, 37.8], [0.77, 0.0, 36.1], [2.13, 4.39, 35.26], [0.77, 4.4, 33.56], [2.13, 0.01, 32.68], [0.77, 5.84, 30.97], [2.14, 4.39, 30.25]], "relaxed_positions_A": [[0.11, 4.96, 6.99], [2.84, 0.89, 6.99], [2.16, 4.76, 6.88], [4.89, 1.09, 6.88], [2.73, 3.87, 8.5], [0.0, 1.98, 8.5], [4.67, 3.75, 8.49], [1.95, 2.1, 8.49], [0.0, 4.83, 10.2], [2.73, 1.01, 10.2], [2.18, 4.77, 10.2], [4.9, 1.08, 10.2], [2.73, 3.86, 11.86], [0.01, 1.99, 11.86], [4.68, 3.76, 11.86], [1.95, 2.09, 11.86], [0.0, 4.84, 13.53], [2.73, 1.01, 13.53], [2.17, 4.77, 13.53], [4.9, 1.08, 13.53], [2.73, 3.86, 15.2], [0.01, 1.99, 15.2], [4.68, 3.76, 15.2], [1.95, 2.09, 15.2], [0.0, 4.84, 16.87], [2.73, 1.01, 16.87], [2.17, 4.77, 16.87], [4.9, 1.08, 16.87], [2.73, 3.86, 18.54], [0.01, 1.99, 18.54], [4.68, 3.76, 18.54], [1.95, 2.09, 18.54], [0.0, 4.84, 20.21], [2.73, 1.01, 20.21], [2.17, 4.77, 20.21], [4.9, 1.08, 20.21], [2.73, 3.86, 21.88], [0.01, 1.99, 21.88], [4.68, 3.76, 21.88], [1.95, 2.09, 21.88], [0.0, 4.84, 23.55], [2.73, 1.01, 23.55], [2.17, 4.77, 23.55], [4.9, 1.08, 23.55], [2.73, 3.83, 25.17], [0.01, 2.01, 25.17], [4.68, 3.79, 25.27], [1.95, 2.06, 25.27], [5.43, 4.9, 26.93], [2.7, 0.95, 26.93], [2.14, 4.72, 26.82], [4.86, 1.12, 26.82], [2.63, 3.85, 28.44], [5.36, 2.0, 28.44], [4.65, 3.9, 28.69], [1.93, 1.94, 28.69], [3.51, 2.93, 41.06], [4.87, 1.46, 40.31], [3.51, 1.46, 38.6], [4.87, 2.93, 37.74], [3.51, 2.92, 36.04], [4.87, 1.46, 35.2], [3.51, 1.46, 33.51], [4.88, 2.92, 32.69], [3.51, 2.92, 31.04], [4.88, 1.44, 30.25], [3.51, 0.0, 41.06], [4.87, 4.39, 40.31], [3.51, 4.39, 38.6], [4.87, 0.0, 37.74], [3.51, 0.0, 36.04], [4.87, 4.39, 35.2], [3.51, 4.39, 33.51], [4.87, 5.84, 32.65], [3.51, 0.0, 30.97], [4.86, 4.32, 30.13], [0.79, 2.93, 41.06], [2.15, 1.46, 40.31], [0.79, 1.46, 38.6], [2.15, 2.93, 37.74], [0.79, 2.92, 36.04], [2.15, 1.46, 35.2], [0.79, 1.46, 33.51], [2.15, 2.93, 32.69], [0.78, 2.93, 31.04], [2.13, 1.53, 30.13], [0.79, 0.0, 41.06], [2.15, 4.39, 40.31], [0.79, 4.39, 38.6], [2.15, 0.0, 37.74], [0.79, 0.0, 36.04], [2.15, 4.39, 35.2], [0.79, 4.39, 33.51], [2.15, 0.01, 32.65], [0.79, 5.85, 30.97], [2.15, 4.41, 30.25]], "largest_force_eV_per_A": 0.043}, "notes_on_the_results": {"warnings": ["The Fermi level has reached r²SCAN's own conduction band, whose carriers hold it back, so the barriers are less sure. The edges are read just behind the relaxed atoms.", "A negative barrier's size isn't reliable, since the edges were corrected after the charge had settled, and the k-mesh misses the band's extremum. It means that there is little or no barrier, and that the other is about the gap."]}, "run_times": ["structure search with the learned potential PET-MAD and D3 (96 atoms): 170 s on 16 vCPUs (AMD EPYC).", "r²SCAN+rVV10 potentials and edges of a bulk crystal in our DFT code (8 atoms): 4 s on 16 vCPUs (AMD EPYC).", "HSE06 band edges of a bulk crystal in our DFT code (8 atoms): 22 s on 16 vCPUs (AMD EPYC).", "r²SCAN+rVV10 relaxation of a slab in our DFT code, 5 runs (40 to 96 atoms): 60 to 592 s each on 16 vCPUs (AMD EPYC, Intel Xeon).", "r²SCAN+rVV10 single point of a slab in our DFT code, 5 runs (40 to 96 atoms): 18 to 176 s each on 16 vCPUs (AMD EPYC)."]}